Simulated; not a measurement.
{"material": "I4/mmm SrGa₄(101) on Cmc2₁ Al₄CO₄(010)", "family": "metals on semiconductors and insulators", "design": {"substrate": "Al4CO4", "film": "SrGa4", "fit": 1}, "method": "One abrupt interface between two stoichiometric slabs in vacuum, at 0 K, with the film strained to the substrate. Indices are on the axes of each space group's standard setting. Each crystal was relaxed beforehand in r²SCAN+rVV10 in VASP. The learned potential PET-MAD ranked its faces and endings, and with D3 chose the arrangement, and but for magnetic metals and some other magnets set the film's thinning and inner displacements and each slab's far face, which DFT holds as they are. r²SCAN+rVV10 in our DFT code (PAW, 480 eV, dipole correction) relaxed up to 6 Å on each side of the interface, and the same atoms of each slab alone, for up to three pairs of endings. The values are those of the pair with the highest work of separation less the cost of its two cuts, which is the potential's less what the bare slabs gain in DFT. Band edges are those of the unstrained bulk crystals in HSE06, plus any spin–orbit shift from r²SCAN in VASP, lined up by the atoms' potentials in each slab's middle, and followed to the interface along any field there.", "check_against_measurements": {"summary": "The barriers were compared with published measurements on 249 pairs, whatever face was measured and with a pair's two barriers related by its measured gap, and were 0.45 eV off for electrons and 0.53 for holes (root mean square), with the largest misses on wide gaps. Their differences between two substrates under one metal beat predicting none, though for electrons only narrowly without the gaps of over 5 eV, but those between two metals on one substrate didn't: they were 0.44 eV off against 0.38, though 70% of those measured at 0.2 eV or more had the right sign. The works were compared with those of 62 pairs, mostly from liquid drops on ceramics or glass and then raised by 28% (the median by which the solid metals' calculated surface energies exceed their liquids' measured surface tensions), and were 0.76 J/m² too high on average, most of all on nitrides, SiC and diamond, and their differences were worse than predicting none (1.04 against 0.54 J/m²). The dipole is unchecked. Where two metals' barriers were calculated to differ by 0.65 eV or more, the measured difference was typically a third of that, so a ranking of metals is the calculation's, and may not hold in real contacts. The 25 electron barriers that were calculated at 0.6 eV or less, with 1.5 eV or more for holes, were 0.5 eV too low on average. About a fifth of the library was added after this comparison: most of its magnets, ordered alloys and semimetals, every crystal of over 24 atoms, and those with Pr, Nd or a noble gas. Eleven electron barriers with those metals, seven of them Cr's, were then 0.77 eV off, or 0.43 without Cr on BN, which was 2.2 eV too low. Three more were stopped unfinished.", "properties": {"electron barrier": {"bar": "missed, with an error in a change of substrate of 0.63 eV, against a bar of 0.40 and 1.31 for predicting no change", "least_change_taken_as_resolved": "0.65 eV"}, "hole barrier": {"bar": "missed, with an error in a change of substrate of 0.80 eV, against a bar of 0.40 and 1.71 for predicting no change", "least_change_taken_as_resolved": "0.8 eV"}}, "failed": {"a barrier's change between two metals on one substrate": "an error of 0.44 eV, against a bar of 0.40 and 0.38 for predicting no change", "work of separation": "an error in a change of 1.04 J/m², against a bar of 0.45 and 0.54 for predicting no change"}}, "known_limit": "Against measurements of liquid metals on crystals with a gap, this method's works of separation did worse than predicting no change. They are those of ideal, clean faces, and can be many times the measured ones, above all on diamond, SiC and nitrides.", "warnings": ["Nothing tests how far the two crystals would react in time, or whether this interface could be grown. Other faces, endings or oxygen contents can give very different values."], "caution": "Some of these results are doubtful; see the notes after them.", "substrate": {"formula": "Al4CO4", "space_group": "Cmc2_1", "lattice_lengths_A": [5.732, 8.5, 9.073], "face": "(010)", "cells_in_the_ending": 1, "outer_planes_before_relaxing": "O, Al₂C at 1.1 Å, Al at 1.7 Å, AlO₃ at 2.1 Å", "on_the_relaxed_bare_face": "each element's outermost atom lies at a depth of 0.0 Å for O, 0.5 Å for C and 0.8 Å for Al", "hse06_gap_eV": 5.21, "r2scan_rvv10_gap_without_spin_orbit_coupling_eV": 4.27, "spin_orbit_coupling_included": false, "bare_ionisation_energy_eV": 8.25, "bare_electron_affinity_eV": 3.04}, "film": {"formula": "SrGa4", "space_group": "I4/mmm", "lattice_lengths_A": [4.405, 4.405, 10.643], "face": "(101)", "cells_in_the_ending": 1, "outer_planes_before_relaxing": "Ga, Ga at 0.5 Å, Ga at 1.5 Å, Ga at 2.0 Å", "on_the_relaxed_bare_face": "each element's outermost atom lies at a depth of 0.0 Å for Ga and 3.0 Å for Sr", "note": "The lattice lengths are the unstrained crystal's, and the bare levels the strained film's.", "bare_work_function_eV": 4.49}, "fit": "4 cells of SrGa₄(101) on 2 of Al₄CO₄(010), with [010] along [001], in 104.0 Å² and 240 atoms; the film is strained by +3.0% and −0.5% in the plane and −1.1% along its normal", "values": {"electron_barrier_eV": 1.45, "hole_barrier_eV": 3.76, "work_of_separation_J_per_m2": 0.96, "shortest_distance_across_A": 1.92, "interface_dipole_eV": -0.0}, "standard_errors": {}, "definitions": {"electron_barrier_eV": "The substrate's conduction edge less the Fermi level.", "hole_barrier_eV": "The Fermi level less the substrate's valence edge.", "work_of_separation_J_per_m2": "The energy to part the interface into two relaxed slabs, with the film still strained.", "shortest_distance_across_A": "The shortest distance between an atom of the substrate and one of the film.", "interface_dipole_eV": "How far joining raises the film's levels against the substrate's, from where a common vacuum level puts them."}, "search": ["the learned potential PET-MAD, with D3's dispersion, relaxed 30 placings of 3 pairs of endings, and has a work of separation of 0.96 J/m² for this one", "Al₄CO₄ ends, before relaxing and in one cell of its face, in O, Al₂C at 1.1 Å, Al at 1.7 Å, AlO₃ at 2.1 Å", "SrGa₄ ends, before relaxing and in one cell of its face, in Ga, Ga at 0.5 Å, Ga at 1.5 Å, Ga at 2.0 Å"], "other_endings": ["in the same DFT with SrGa₄ ending in Ga, Ga at 0.5 Å, Sr at 1.6 Å, Ga at 2.6 Å, which ranks 0.12 J/m² behind: electron barrier 1.71 eV, hole barrier 3.50 eV, dipole −0.73 eV and work of separation 0.89 J/m², with a bare work function of 4.02 eV for SrGa₄ and Ga–C nearest across (its joined cell's furthest atom, of Ga, moved 2.67 Å; less sure, for states deep in a bare slab's gap and a rearranged joined cell)", "in the same DFT with SrGa₄ ending in Sr, Ga at 1.0 Å, Ga at 1.6 Å, Ga at 2.5 Å, which ranks 0.28 J/m² behind: electron barrier 1.28 eV, hole barrier 3.93 eV, dipole −1.96 eV and work of separation 0.67 J/m², with a bare work function of 2.36 eV for SrGa₄ and Ga–O nearest across (its joined cell's furthest atom, of Ga, moved 0.82 Å; less sure, for states deep in a bare slab's gap)"], "bonding": "shortest distance across 1.92 Å (Ga–O, the film's atom first); contacts within 1.17 times their covalent radii and 0.7 Å of both atoms' shortest: Ga–O 1.0 per nm² at 1.92 Å, Ga–C 1.9 per nm² at 1.96–2.04 Å, Sr–O 1.0 per nm² at 2.45 Å, Ga–Al 2.9 per nm² at 2.55–2.66 Å", "structure": {"cell_A": [[0.0, 9.073, 0.0], [-11.464, 0.0, 0.0], [0.0, 0.0, 48.0]], "symbols": "O C Al Al Al O O Al O O Al O O Al Al Al O C C O Al Al Al O O Al O O Al O O Al Al Al O C C O Al Al Al O O Al O O Al O O Al Al Al O C C O Al Al Al O O Al O O Al O O Al Al Al O C C O Al Al Al O O Al O O Al O O Al Al Al C O O C Al Al Al O O Al O O Al O O Al Al Al O C C O Al Al Al O O Al O O Al O O Al Al Al O C C O Al Al Al O O Al O O Al O O Al Al Al O C C O Al Al Al O O Al O O Al O O Al Al Al O C C O Al Al Al O O Al O O Al O O Al Al Al C O Sr Ga Ga Ga Ga Sr Ga Ga Ga Ga Sr Ga Ga Ga Ga Sr Ga Ga Ga Ga Sr Ga Ga Ga Ga Sr Ga Ga Ga Ga Sr Ga Ga Ga Ga Sr Ga Ga Ga Ga Sr Ga Ga Ga Ga Sr Ga Ga Ga Ga Sr Ga Ga Ga Ga Sr Ga Ga Ga Ga", "substrate_atoms": 180, "positions_from_the_learned_potential_A": [[-2.87, 0.69, 7.35], [-0.0, 2.74, 7.87], [-1.54, 1.73, 8.13], [-4.2, 1.73, 8.13], [-2.87, 8.58, 8.81], [-1.37, 0.25, 9.23], [-4.37, 0.25, 9.23], [-11.46, 4.03, 9.17], [-2.87, 2.65, 8.96], [-2.87, 7.09, 9.78], [-5.73, 9.03, 10.24], [-4.36, 4.74, 10.07], [-1.38, 4.73, 10.08], [-2.87, 3.7, 10.35], [-4.18, 6.36, 10.86], [-1.55, 6.36, 10.86], [-5.73, 1.39, 11.29], [-5.73, 7.39, 11.26], [-2.87, 2.95, 12.15], [-2.87, 5.92, 12.07], [-4.41, 1.9, 12.44], [-1.32, 1.9, 12.44], [-5.73, 8.34, 12.96], [-4.27, 0.3, 13.26], [-1.46, 0.3, 13.26], [-2.87, 4.53, 13.3], [-5.73, 2.71, 13.33], [-5.73, 7.24, 14.32], [-2.87, 9.06, 14.34], [-1.46, 4.84, 14.38], [-4.27, 4.84, 14.38], [-5.73, 3.8, 14.69], [-1.31, 6.43, 15.22], [-4.42, 6.43, 15.22], [-2.87, 1.41, 15.47], [-2.87, 7.48, 15.48], [-5.73, 2.94, 16.42], [-5.73, 5.94, 16.42], [-1.55, 1.9, 16.67], [-4.18, 1.9, 16.67], [-2.87, 8.34, 17.21], [-1.4, 0.3, 17.51], [-4.33, 0.3, 17.51], [-5.73, 4.53, 17.55], [-2.87, 2.71, 17.58], [-2.87, 7.24, 18.57], [-5.73, 9.06, 18.59], [-4.33, 4.84, 18.63], [-1.4, 4.84, 18.63], [-2.87, 3.8, 18.94], [-4.18, 6.43, 19.47], [-1.55, 6.43, 19.47], [-5.73, 1.41, 19.72], [-5.73, 7.48, 19.73], [-2.87, 2.94, 20.67], [-2.87, 5.94, 20.67], [-4.42, 1.9, 20.92], [-1.31, 1.9, 20.92], [-5.73, 8.34, 21.46], [-4.27, 0.3, 21.76], [-1.46, 0.3, 21.76], [-2.87, 4.53, 21.8], [-5.73, 2.71, 21.83], [-5.73, 7.24, 22.82], [-2.87, 9.06, 22.84], [-1.46, 4.84, 22.88], [-4.27, 4.84, 22.88], [-5.74, 3.79, 23.19], [-1.31, 6.43, 23.73], [-4.42, 6.43, 23.72], [-2.88, 1.39, 24.04], [-2.87, 7.48, 23.96], [-5.76, 2.92, 24.91], [-5.74, 5.93, 24.93], [-1.57, 1.91, 25.22], [-4.2, 1.91, 25.24], [-2.94, 8.38, 25.66], [-1.41, 0.28, 26.02], [-4.38, 0.32, 26.07], [-5.79, 4.49, 26.04], [-2.87, 2.65, 26.2], [-2.92, 7.21, 26.94], [-0.02, 8.75, 26.9], [-4.36, 4.69, 27.08], [-1.4, 4.82, 26.87], [-2.79, 3.85, 27.51], [-4.2, 6.32, 27.82], [-1.57, 6.36, 27.73], [-5.72, 7.38, 28.13], [-2.83, 5.66, 28.8], [-8.6, 0.69, 7.35], [-5.74, 2.74, 7.87], [-7.27, 1.73, 8.13], [-9.93, 1.73, 8.13], [-8.6, 8.58, 8.81], [-7.1, 0.25, 9.23], [-10.1, 0.25, 9.23], [-5.73, 4.03, 9.17], [-8.6, 2.65, 8.96], [-8.6, 7.09, 9.78], [-0.0, 9.03, 10.24], [-10.09, 4.74, 10.07], [-7.11, 4.73, 10.08], [-8.6, 3.7, 10.35], [-9.91, 6.36, 10.86], [-7.28, 6.36, 10.86], [-0.0, 1.39, 11.29], [-0.0, 7.39, 11.26], [-8.6, 2.95, 12.15], [-8.6, 5.92, 12.07], [-10.14, 1.9, 12.44], [-7.05, 1.9, 12.44], [0.0, 8.34, 12.96], [-10.0, 0.3, 13.26], [-7.19, 0.3, 13.26], [-8.6, 4.53, 13.3], [-11.46, 2.71, 13.33], [0.0, 7.24, 14.32], [-8.6, 9.06, 14.34], [-7.19, 4.84, 14.38], [-10.0, 4.84, 14.38], [0.0, 3.8, 14.69], [-7.04, 6.43, 15.22], [-10.15, 6.43, 15.22], [-8.6, 1.41, 15.47], [-8.6, 7.48, 15.48], [0.0, 2.94, 16.42], [0.0, 5.94, 16.42], [-7.29, 1.9, 16.67], [-9.91, 1.9, 16.67], [-8.6, 8.34, 17.21], [-7.14, 0.3, 17.51], [-10.06, 0.3, 17.51], [0.0, 4.53, 17.55], [-8.6, 2.71, 17.58], [-8.6, 7.24, 18.57], [0.0, 9.06, 18.59], [-10.06, 4.84, 18.63], [-7.14, 4.84, 18.63], [-8.6, 3.8, 18.94], [-9.91, 6.43, 19.47], [-7.29, 6.43, 19.47], [0.0, 1.41, 19.72], [0.0, 7.48, 19.73], [-8.6, 2.94, 20.67], [-8.6, 5.94, 20.67], [-10.15, 1.9, 20.92], [-7.04, 1.9, 20.92], [0.0, 8.34, 21.46], [-10.0, 0.3, 21.76], [-7.19, 0.3, 21.76], [-8.6, 4.53, 21.8], [0.0, 2.71, 21.83], [0.0, 7.24, 22.82], [-8.6, 9.06, 22.84], [-7.19, 4.84, 22.88], [-10.0, 4.84, 22.88], [-11.46, 3.8, 23.18], [-7.04, 6.43, 23.72], [-10.14, 6.44, 23.7], [-8.61, 1.41, 23.99], [-8.59, 7.48, 23.97], [-11.45, 2.91, 24.9], [-11.42, 5.96, 24.92], [-7.3, 1.86, 25.2], [-9.91, 1.87, 25.19], [-8.59, 8.27, 25.73], [-7.14, 0.23, 25.98], [-10.08, 0.25, 26.02], [-11.37, 4.51, 26.01], [-8.62, 2.64, 26.16], [-8.66, 7.2, 27.1], [-5.79, 9.05, 27.15], [-10.07, 4.78, 27.2], [-7.17, 4.8, 27.14], [-8.59, 3.75, 27.54], [-9.92, 6.37, 28.12], [-7.34, 6.38, 28.03], [-0.08, 7.4, 28.19], [-8.59, 5.94, 29.24], [-5.31, 5.78, 40.65], [-8.68, 5.78, 40.12], [-7.51, 3.52, 39.45], [-5.1, 3.52, 38.39], [-9.54, 3.52, 37.81], [-7.14, 5.79, 36.84], [-10.42, 5.78, 35.8], [-9.14, 3.5, 35.27], [-6.81, 3.51, 34.2], [-5.58, 5.75, 33.83], [-8.46, 5.75, 31.69], [-6.34, 3.3, 31.26], [-5.0, 5.53, 31.38], [-8.61, 2.79, 29.92], [-5.47, 7.66, 30.06], [-11.05, 3.52, 40.65], [-2.95, 3.52, 40.12], [-1.78, 1.25, 39.45], [-10.83, 1.25, 38.39], [-3.8, 1.25, 37.81], [-1.4, 3.52, 36.84], [-4.69, 3.51, 35.8], [-3.41, 1.24, 35.27], [-1.07, 1.16, 34.3], [-11.26, 3.55, 33.67], [-3.14, 3.31, 32.89], [-0.64, 1.33, 31.72], [-10.87, 3.52, 30.9], [-2.66, 0.7, 30.11], [-1.64, 2.92, 29.7], [-5.31, 1.25, 40.65], [-8.68, 1.25, 40.12], [-7.51, 8.06, 39.45], [-5.1, 8.05, 38.39], [-9.54, 8.06, 37.81], [-7.14, 1.25, 36.84], [-10.42, 1.24, 35.8], [-9.14, 8.04, 35.27], [-6.84, 7.95, 34.41], [-5.57, 1.22, 33.7], [-8.92, 1.47, 32.99], [-6.67, 8.5, 32.01], [-4.89, 1.15, 31.1], [-8.4, 0.04, 30.25], [-6.56, 1.54, 29.06], [-11.05, 8.05, 40.65], [-2.95, 8.05, 40.12], [-1.78, 5.79, 39.45], [-10.83, 5.79, 38.39], [-3.8, 5.79, 37.81], [-1.4, 8.05, 36.84], [-4.69, 8.04, 35.8], [-3.41, 5.77, 35.27], [-1.09, 5.7, 34.28], [-11.23, 7.94, 33.83], [-3.1, 7.92, 32.76], [-0.31, 5.95, 31.73], [-10.49, 8.39, 31.44], [-2.56, 5.25, 30.67], [-0.93, 7.97, 29.96]], "relaxed_positions_A": [[-2.87, 0.69, 7.35], [-0.0, 2.74, 7.87], [-1.54, 1.73, 8.13], [-4.2, 1.73, 8.13], [-2.87, 8.58, 8.81], [-1.37, 0.25, 9.23], [-4.37, 0.25, 9.23], [-11.46, 4.03, 9.17], [-2.87, 2.65, 8.96], [-2.87, 7.09, 9.78], [-5.73, 9.03, 10.24], [-4.36, 4.74, 10.07], [-1.38, 4.73, 10.08], [-2.87, 3.7, 10.35], [-4.18, 6.36, 10.86], [-1.55, 6.36, 10.86], [-5.73, 1.39, 11.29], [-5.73, 7.39, 11.26], [-2.87, 2.95, 12.15], [-2.87, 5.92, 12.07], [-4.41, 1.9, 12.44], [-1.32, 1.9, 12.44], [-5.73, 8.34, 12.96], [-4.27, 0.3, 13.26], [-1.46, 0.3, 13.26], [-2.87, 4.53, 13.3], [-5.73, 2.71, 13.33], [-5.73, 7.24, 14.32], [-2.87, 9.06, 14.34], [-1.46, 4.84, 14.38], [-4.27, 4.84, 14.38], [-5.73, 3.8, 14.69], [-1.31, 6.43, 15.22], [-4.42, 6.43, 15.22], [-2.87, 1.41, 15.47], [-2.87, 7.48, 15.48], [-5.73, 2.94, 16.42], [-5.73, 5.94, 16.42], [-1.55, 1.9, 16.67], [-4.18, 1.9, 16.67], [-2.87, 8.34, 17.21], [-1.4, 0.3, 17.51], [-4.33, 0.3, 17.51], [-5.73, 4.53, 17.55], [-2.87, 2.71, 17.58], [-2.87, 7.24, 18.57], [-5.73, 9.06, 18.59], [-4.33, 4.84, 18.63], [-1.4, 4.84, 18.63], [-2.87, 3.8, 18.94], [-4.18, 6.43, 19.47], [-1.55, 6.43, 19.47], [-5.73, 1.41, 19.72], [-5.73, 7.48, 19.73], [-2.87, 2.94, 20.67], [-2.87, 5.94, 20.67], [-4.42, 1.9, 20.92], [-1.31, 1.9, 20.92], [-5.73, 8.34, 21.46], [-4.27, 0.3, 21.76], [-1.46, 0.3, 21.76], [-2.87, 4.53, 21.8], [-5.73, 2.71, 21.83], [-5.73, 7.24, 22.82], [-2.87, 9.06, 22.84], [-1.46, 4.84, 22.88], [-4.27, 4.84, 22.88], [-5.74, 3.79, 23.19], [-1.31, 6.43, 23.73], [-4.42, 6.42, 23.72], [-2.89, 1.39, 24.04], [-2.87, 7.48, 23.95], [-5.76, 2.92, 24.91], [-5.73, 5.92, 24.93], [-1.57, 1.91, 25.22], [-4.2, 1.91, 25.25], [-2.94, 8.37, 25.66], [-1.41, 0.27, 25.99], [-4.38, 0.31, 26.06], [-5.79, 4.48, 26.06], [-2.87, 2.63, 26.23], [-2.93, 7.18, 26.91], [-0.02, 8.73, 26.85], [-4.36, 4.68, 27.11], [-1.41, 4.81, 26.89], [-2.78, 3.84, 27.54], [-4.2, 6.32, 27.82], [-1.58, 6.36, 27.72], [-5.72, 7.38, 28.14], [-2.83, 5.69, 28.82], [-8.6, 0.69, 7.35], [-5.74, 2.74, 7.87], [-7.27, 1.73, 8.13], [-9.93, 1.73, 8.13], [-8.6, 8.58, 8.81], [-7.1, 0.25, 9.23], [-10.1, 0.25, 9.23], [-5.73, 4.03, 9.17], [-8.6, 2.65, 8.96], [-8.6, 7.09, 9.78], [-0.0, 9.03, 10.24], [-10.09, 4.74, 10.07], [-7.11, 4.73, 10.08], [-8.6, 3.7, 10.35], [-9.91, 6.36, 10.86], [-7.28, 6.36, 10.86], [-0.0, 1.39, 11.29], [-0.0, 7.39, 11.26], [-8.6, 2.95, 12.15], [-8.6, 5.92, 12.07], [-10.14, 1.9, 12.44], [-7.05, 1.9, 12.44], [0.0, 8.34, 12.96], [-10.0, 0.3, 13.26], [-7.19, 0.3, 13.26], [-8.6, 4.53, 13.3], [-11.46, 2.71, 13.33], [0.0, 7.24, 14.32], [-8.6, 9.06, 14.34], [-7.19, 4.84, 14.38], [-10.0, 4.84, 14.38], [0.0, 3.8, 14.69], [-7.04, 6.43, 15.22], [-10.15, 6.43, 15.22], [-8.6, 1.41, 15.47], [-8.6, 7.48, 15.48], [0.0, 2.94, 16.42], [0.0, 5.94, 16.42], [-7.29, 1.9, 16.67], [-9.91, 1.9, 16.67], [-8.6, 8.34, 17.21], [-7.14, 0.3, 17.51], [-10.06, 0.3, 17.51], [0.0, 4.53, 17.55], [-8.6, 2.71, 17.58], [-8.6, 7.24, 18.57], [0.0, 9.06, 18.59], [-10.06, 4.84, 18.63], [-7.14, 4.84, 18.63], [-8.6, 3.8, 18.94], [-9.91, 6.43, 19.47], [-7.29, 6.43, 19.47], [0.0, 1.41, 19.72], [0.0, 7.48, 19.73], [-8.6, 2.94, 20.67], [-8.6, 5.94, 20.67], [-10.15, 1.9, 20.92], [-7.04, 1.9, 20.92], [0.0, 8.34, 21.46], [-10.0, 0.3, 21.76], [-7.19, 0.3, 21.76], [-8.6, 4.53, 21.8], [0.0, 2.71, 21.83], [0.0, 7.24, 22.82], [-8.6, 9.06, 22.84], [-7.19, 4.84, 22.88], [-10.0, 4.84, 22.88], [-11.46, 3.79, 23.18], [-7.04, 6.43, 23.73], [-10.14, 6.44, 23.7], [-8.61, 1.41, 23.99], [-8.59, 7.48, 23.97], [-11.45, 2.91, 24.91], [-11.42, 5.96, 24.92], [-7.3, 1.86, 25.21], [-9.9, 1.87, 25.19], [-8.58, 8.27, 25.73], [-7.14, 0.24, 25.99], [-10.08, 0.24, 25.99], [-11.38, 4.5, 26.02], [-8.62, 2.64, 26.17], [-8.65, 7.19, 27.09], [-5.79, 9.05, 27.16], [-10.07, 4.79, 27.2], [-7.17, 4.79, 27.15], [-8.61, 3.75, 27.55], [-9.91, 6.38, 28.12], [-7.34, 6.36, 28.04], [-0.08, 7.41, 28.18], [-8.6, 5.93, 29.24], [-5.31, 5.77, 40.68], [-8.67, 5.77, 40.15], [-7.51, 3.5, 39.48], [-5.09, 3.5, 38.42], [-9.53, 3.5, 37.84], [-7.13, 5.77, 36.87], [-10.41, 5.76, 35.83], [-9.13, 3.49, 35.3], [-6.81, 3.51, 34.21], [-5.58, 5.76, 33.89], [-8.49, 5.77, 31.69], [-6.42, 3.29, 31.31], [-5.12, 5.56, 31.4], [-8.63, 2.74, 29.9], [-5.44, 7.72, 30.06], [-11.04, 3.5, 40.68], [-2.94, 3.5, 40.15], [-1.77, 1.23, 39.48], [-10.82, 1.23, 38.42], [-3.8, 1.23, 37.84], [-1.4, 3.5, 36.87], [-4.68, 3.49, 35.83], [-3.4, 1.22, 35.3], [-1.09, 1.17, 34.32], [-11.28, 3.54, 33.71], [-3.16, 3.33, 32.94], [-0.62, 1.4, 31.74], [-10.86, 3.58, 30.87], [-2.71, 0.76, 30.14], [-1.69, 3.01, 29.82], [-5.31, 1.23, 40.68], [-8.67, 1.23, 40.15], [-7.51, 8.04, 39.48], [-5.09, 8.04, 38.42], [-9.53, 8.04, 37.84], [-7.13, 1.23, 36.87], [-10.41, 1.22, 35.83], [-9.13, 8.02, 35.3], [-6.84, 7.95, 34.45], [-5.58, 1.17, 33.78], [-8.91, 1.46, 33.02], [-6.7, 8.43, 32.0], [-4.89, 1.13, 31.18], [-8.48, 0.05, 30.24], [-6.49, 1.53, 29.14], [-11.04, 8.04, 40.68], [-2.94, 8.04, 40.15], [-1.77, 5.77, 39.48], [-10.82, 5.77, 38.42], [-3.8, 5.77, 37.84], [-1.4, 8.04, 36.87], [-4.68, 8.03, 35.83], [-3.4, 5.75, 35.3], [-1.08, 5.71, 34.32], [-11.24, 7.97, 33.88], [-3.09, 7.93, 32.8], [-0.39, 5.95, 31.73], [-10.53, 8.39, 31.47], [-2.68, 5.3, 30.7], [-0.92, 8.08, 29.92]], "largest_force_eV_per_A": 0.035}, "notes_on_the_results": {"warnings": ["Alone, the slab of Al₄CO₄ has states deep in its gap, as a face that isn't fully reconstructed does. Its bare levels, the dipole and the work may therefore be far from a real surface's, and so may the line-up where the crystals hardly bond.", "The joined cell has rearranged, moving an atom of Ga in SrGa₄ by 2.7 Å, and another search could end elsewhere."]}, "run_times": ["structure search with the learned potential PET-MAD and D3 (240 atoms): 742 s on 16 vCPUs (AMD EPYC).", "r²SCAN+rVV10 potentials and edges of a bulk crystal in our DFT code (18 atoms): 7 s on 16 vCPUs (AMD EPYC).", "HSE06 band edges of a bulk crystal in our DFT code (18 atoms): 10 s on 16 vCPUs (AMD EPYC).", "r²SCAN+rVV10 relaxation of a slab in our DFT code, 7 runs (60 to 240 atoms): 58 to 2,000 s each on 16 vCPUs (Intel Xeon).", "r²SCAN+rVV10 single point of a slab in our DFT code, 3 runs (240 atoms): 330 to 422 s each on 60 vCPUs (AMD EPYC, Intel Xeon).", "r²SCAN+rVV10 single point of a slab in our DFT code, 4 runs (60 to 180 atoms): 58 to 193 s each on 16 vCPUs (Intel Xeon)."]}